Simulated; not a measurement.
{"property": "local vibrational modes of a defect", "host": "4H-SiC", "formula": "SiC", "defect": "a vacancy of C paired with an interstitial H", "symbol": "v_C–H_i", "charge": "-1", "space_group_of_the_host": "P6_3mc", "series": ["Local modes of an interstitial H paired with another defect, in 4H-SiC", "Local modes of v_C–H_i in 4H-SiC, by charge", "Local modes of v_C–H_i(-1) across hosts"], "method": "Every value is calculated by DFT, and not measured, in the plane-wave PAW program VASP 6.6.1, and is in the meta-GGA r²SCAN unless it's under another method's name. The cell has 160 sites, on the lattice of r²SCAN in our DFT code, with one mean-value k-point, a cutoff of 500 eV and the PAW files C_GW_new, H_GW and Si. Its charge has a uniform background, and its forces no correction for that. Each run began with a rough one in PBEsol, from neutral atoms, whose mismatch in charge can set off a BRMIX warning there. The form and spin that it starts from were the lowest at this charge in HSE06, in a search of many sites, shapes and spins in our DFT code, on an earlier build, in which this charge is stable for some Fermi levels. That leaves out states whose carrier spreads into the host's bands. Such a search misses a lower form in about 4% of cases. r²SCAN relaxed that start, and moved the light atom (H#1) by ±0.02 Å along three axes. The other force constants began as the perfect supercell's in r²SCAN, with guessed springs for new bonds. Those that a local mode needs were then calculated, by further moves along it, until at least 95% of it lay along calculated moves. That analysis is by our own code. To compare methods, r²SCAN, the screened hybrid HSE06 and the GGAs PBEsol and RPBE were each set to relax the defect in a cell of 96 sites with one k-point, and to move it there along the highest of those modes, up to three (only the highest of a degenerate set), allowing for a small change in their shape. All keep that one lattice. Each method's own would change its values. A stretch's anharmonic levels solve Schrödinger's equation on r²SCAN's curve along that mode alone. That leaves out its coupling to bends, rotation and the neighbours' own motion, which matters most for H between two atoms or in a strong hydrogen bond. There is no dispersion term, spin–orbit coupling, temperature or zero-point expansion of the lattice.", "lab_check": "For modes of H, r²SCAN passed a check against 43 measured lines, mostly stretches, in Si, Ge, III–V and II–VI compounds and oxides. Taking the anharmonic fundamental where one is given, it was 3.3% off on average and 12% at worst, and its changes between defects in one host were 15% off, with the right sign in all 61 that were over 3%. Ten of those stretches have only a harmonic value, which was 5% too high on average. With the same anharmonic shifts, HSE06 was about 4% off (mostly too high), PBEsol 6% (mostly too low) and RPBE 3%. Over both H and heavier atoms, 45 isotope shifts were 4.6% off. Most of the measured lines were read in abstracts, reviews and tables, and no mode in a gap of the host's bands was among them.", "known_error": "Most defects' modes in such crystals differ by under 3% between this cell and a smaller one. But among those for which the smaller was given up, as here, they differed by up to 15%, and no cell larger than this one was tried. Harder PAW files at 950 eV changed 115 defects' modes by 0.5% on average and 7% at most. Moving every atom changed three defects' by at most 0.2%. A mode near a band's edge can count as local in one cell and not in another, and one can be missed if it's weakly localised, above all in a gap, or if it lies mostly on a displaced neighbour. Under 1,000 cm⁻¹ HSE06's values, which come from its forces, are now and then rough. ", "definitions": "A local mode here lies outside the perfect crystal's phonon bands (over 1% above their top, or in a gap and 2.5% clear of them), and has at least 30% of its kinetic energy on the light atoms and their neighbours. The defect's other atoms may have modes of their own, which are given apart, and only where they were calculated and lie over 2% above the bands. The point group is that of the atoms within about 3 Å of the defect, to 0.05 Å. Modes that it makes degenerate are given as one, at their mean, since the cell's shape and its k-points can split them, and can lower the point group too. Wavenumbers are harmonic unless they're called anharmonic, and are for each element's commonest isotope. Whether a mode shows in infrared absorption or Raman scattering isn't calculated. A light atom's force constants and own wavenumbers are with every other atom held, along its three principal axes, and aren't lines of a spectrum. Its quartiles are those of the wavenumbers among which its kinetic energy along that axis is shared once all atoms move. Inside the host's bands these are rough, since they rest mostly on the perfect crystal's force constants, and are no sharp lines. A small v is a vacancy.", "notes": ["A smaller cell, of 96 sites, was tried first and given up. A light atom's bond came out 1.5% off the search's."], "structure_in_r²SCAN": {"shape": "One H lies between the sites, with 2 Si at 1.59 to 1.64 Å. A 4-fold site of C is empty, 0.92 Å from the H.", "point_group": "C1", "atoms_Å": {"H#1": "0.000 0.000 0.000", "Si#2": "0.966 -0.471 1.166", "Si#3": "-0.756 0.325 -1.418"}, "largest_force_left_eV/Å": 0.002}, "electrons_in_r²SCAN": {"net_spin_μB": 0, "least_gap_within_one_spin_at_the_k_point_eV": 1.09, "energies_of_other_net_spins_above_it_unrelaxed_with_96_sites_eV": {"2 μB": 0.71}}, "top_of_the_host's_phonon_bands_in_r²SCAN": "956 cm⁻¹, from the force constants of a perfect cell of 160 sites. Those lack the long-range field of the longest longitudinal optical waves, which may lie higher, or in a gap. Without that field a gap among the optical bands can also close, and a mode in it then isn't listed.", "local_modes": [{"r²SCAN_wavenumber_cm⁻¹": 1678, "degeneracy": 1, "lies": "75% above the host's phonon bands", "motion": "H#1 moves to and fro between Si#2 and Si#3, lengthening one distance as it shortens the other: an asymmetric stretch.", "shares_of_its_kinetic_energy": {"H#1": 0.97}, "moves_for_a_longest_of_1": {"H#1": "-0.56 0.36 -0.75"}, "changes_of_bonds_with_those_moves": {"H#1–Si#2": 1.02, "H#1–Si#3": -0.99}, "direction_of_H#1's_move": "42° from the c axis", "isotopes_in_r²SCAN": [{"change": "D in place of H at H#1", "wavenumber_cm⁻¹": 1208, "shift_cm⁻¹": -469.4, "ratio_of_H's_to_D's": 1.389}], "anharmonic_in_r²SCAN": {"fundamental_cm⁻¹": "not given, as the stretch pulls on the neighbours too hard for one coordinate to describe it, which makes its harmonic value rough too", "change_in_Si#2–H#1_in_Å_and_energy_in_eV": ["-0.360 1.135", "-0.180 0.206", "0.000 0.000", "0.180 0.168", "0.360 0.819"]}, "by_method_with_96_sites_cm⁻¹": {"r²SCAN": 1642, "HSE06": 1451, "PBEsol": 1594, "RPBE": 1608, "r²SCAN on a shifted 2×2×2 k-mesh": 1736}, "methods'_range_as_%_of_their_mean": 12.2}, {"r²SCAN_wavenumber_cm⁻¹": 1051, "degeneracy": 1, "lies": "10% above the host's phonon bands", "motion": "H#1 moves across its bonds to Si#2 and Si#3: a bend, or wag.", "shares_of_its_kinetic_energy": {"H#1": 0.85}, "moves_for_a_longest_of_1": {"H#1": "-0.64 0.39 0.66"}, "changes_of_bonds_with_those_moves": {"H#1–Si#3": 0.2}, "direction_of_H#1's_move": "48° from the c axis", "isotopes_in_r²SCAN": [{"change": "D in place of H at H#1", "no_value": "It then mixes with other modes, or no longer counts as local."}], "by_method_with_96_sites_cm⁻¹": {"r²SCAN": 1044, "HSE06": 1095, "PBEsol": 1016, "RPBE": 1030, "r²SCAN on a shifted 2×2×2 k-mesh": 1025}, "methods'_range_as_%_of_their_mean": 7.5}], "light_atoms_in_r²SCAN": [{"atom": "H#1", "neighbours_Å": {"Si#2": 1.586, "Si#3": 1.639}, "angle_between_them_°": 167, "principal_axes": [{"axis": "-0.56 0.36 -0.74", "force_constant_eV/Å²": 10.1, "own_wavenumber_cm⁻¹": 1651, "quartiles_cm⁻¹": [1680, 1680, 1680]}, {"axis": "0.63 -0.39 -0.67", "force_constant_eV/Å²": 3.81, "own_wavenumber_cm⁻¹": 1013, "quartiles_cm⁻¹": [1050, 1050, 1050]}, {"axis": "0.53 0.85 0.01", "force_constant_eV/Å²": 2.6, "own_wavenumber_cm⁻¹": 838, "quartiles_cm⁻¹": [760, 910, 940]}], "harmonic_zero_point_energy_saved_by_D_meV": 63}], "bonds_by_method_with_96_sites_Å": {"mean from H#1 to Si#2 and Si#3": {"r²SCAN": 1.62, "HSE06": 1.631, "PBEsol": 1.63, "RPBE": 1.622, "r²SCAN on a shifted 2×2×2 k-mesh": 1.611}}, "host_crystal": {"primitive_cell_Å": ["3.0779 0.0000 0.0000", "-1.5390 2.6655 0.0000", "0.0000 0.0000 10.0772"], "supercell_matrices": {"160 sites": [[0, 4, 0], [2, -1, -1], [-5, -2, 0]], "96 sites": [[4, 2, 0], [-2, 2, 0], [1, 2, 1]]}}, "run_times": ["r²SCAN relaxation, force constants and local modes, in VASP, in the small cell (96 atoms): 2,683 s on 16 vCPUs (Intel Xeon).", "r²SCAN relaxation, force constants and local modes, in VASP, in the main cell (160 atoms): 3,683 s on 16 vCPUs (AMD EPYC).", "r²SCAN relaxation and displacements, in VASP, in the small cell (96 atoms): 691 s on 16 vCPUs (AMD EPYC).", "HSE06 relaxation and displacements, in VASP, in the small cell (96 atoms): 1,246 s on 32 vCPUs (Intel Xeon).", "PBEsol relaxation and displacements, in VASP, in the small cell (96 atoms): 297 s on 16 vCPUs (AMD EPYC).", "RPBE relaxation and displacements, in VASP, in the small cell (96 atoms): 398 s on 16 vCPUs (AMD EPYC).", "r²SCAN relaxation and displacements, in VASP, in the small cell, on a 2×2×2 k-mesh (96 atoms): 2,247 s on 16 vCPUs (AMD EPYC).", "r²SCAN single point at another spin, in VASP, in the small cell (96 atoms): 179 s on 16 vCPUs (AMD EPYC)."]}